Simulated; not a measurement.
{"property": "nucleation of a metal on a surface: a small cluster, flat against heaped", "metal": "Ni", "atoms": 4, "substrate": "bare MgO(100)", "series": ["Ni clusters on bare MgO(100), by the number of atoms", "Clusters of 4 atoms on bare MgO(100), by the metal", "Clusters of 4 Ni atoms, by the substrate"], "slab": "The slab was cut from the bulk crystal, with 3 planes, of which the lowest is held. Its back is bare and relaxed. Its cell has 96 atoms.", "method": "Plane-wave PAW DFT, with a dipole correction, a 2×2 k-mesh shifted off Γ and 0.03 eV of Gaussian smearing, from which the energies are extrapolated to none. r²SCAN+rVV10 (cutoff 570 eV) chose the structures. PBEsol (510 eV) and rev-vdW-DF2 (510 eV) relaxed those again wherever they give a value, with no wider search. All are on r²SCAN+rVV10's lattice. HSE06+D3(BJ) (510 eV) gives single points on r²SCAN+rVV10's structures. In the DFT code each final energy had a search for lower electronic states with collinear spins, which doesn't try every magnetic order. There is no spin–orbit, zero-point or thermal term, and no vibrations were calculated. The free atom is in each method's lowest state, which needn't be the real atom's.", "search": "The learned potentials PET-MAD-S v1.6.0 and PET-OMat-S v1.0.0 (with D3) and a third one relaxed 450 random, grown and altered starts, and any that split or came within 4.3 Å of its periodic image was dropped. r²SCAN+rVV10 at 450 eV on a 1×1 k-mesh shifted off Γ began to relax 18 of their low structures, and went on with 8, of which 4 had the full settings. A potential also chose some of the relaxations' steps, but every structure here ends on DFT's own forces (at most 0.06 eV/Å, or 0.08 in the other relaxed methods).", "definitions": "A cluster is heaped if an atom sits on top of others, or stands over 1.2 Å above one and clearly further from the slab, so an upright one counts. Any other is called flat, and can be tilted, puckered or even three-dimensional. Either may be a saddle. One under which a bond of the slab has parted counts apart, as reacted. Reactions, alloying and defects weren't searched for. But for their difference, the energies are of the lower of flat and heaped, and a positive binding is a gain.", "known_errors": "This method missed our own marks against measurements. In r²SCAN+rVV10, dimers' binding on metals had a median error of 47% (0.09 eV; always guessing the measured median gives 34%), too strong in 6 of 14, with the right sign in 10 of 11 changes over 0.1 eV. Lone atoms' binding, nearly all on metals, had a median error of 26% (0.53 eV; always guessing the measured median gives 15%), too strong in 21 of 26, with the right sign in 48 of 62 changes over 0.1 eV. Whether the flat cluster of six is the lower gave the observed wetting in 50 of 59 pairs, and wrongly said 'wets' in 9 and 'does not wet' in 0, while guessing that metals alone are wetted gets 50. No nitride, silica or passivated face was among these. A search of twice the effort from another seed, on 25 random pairs of this sort, ended over 0.1 eV lower for 8 of 129 structures and as much higher for 1 (by at most 1.2 eV, or 11% of that one's binding against free atoms). It found 6 forms that the first hadn't, and missed 3. With a denser mesh (and a metal one layer thicker) or a wider sheet, the binding per atom of 12 clusters of four against free atoms moved by at most 0.09 eV (2%). Heaped less flat moved by at most 0.11 eV (10% of its mean size), but for one case whose new search missed the lowest heap, by 2.0 eV.", "doubts": ["Some of these results are doubtful; see the notes after them."], "energies_eV": {"heaped less flat, for the whole cluster (positive if flat is lower)": {"r²SCAN+rVV10": -0.41, "PBEsol": -0.47, "rev-vdW-DF2": -0.55, "HSE06+D3(BJ)": 0.19}, "binding per atom, against lone adatoms": {"r²SCAN+rVV10": 1.23, "PBEsol": 1.17, "rev-vdW-DF2": 1.05, "HSE06+D3(BJ)": 0.87}, "binding of the last atom, against a lone adatom": {"r²SCAN+rVV10": 1.77, "PBEsol": 1.6, "rev-vdW-DF2": 1.39}, "energy per atom over the bulk metal": {"r²SCAN+rVV10": 2.08, "PBEsol": 2.2, "rev-vdW-DF2": 2.02}, "binding per atom, against free atoms": {"r²SCAN+rVV10": 2.76, "PBEsol": 3.26, "rev-vdW-DF2": 2.86, "HSE06+D3(BJ)": 2.19}, "binding against two clusters, of 2 and 2 atoms": {"r²SCAN+rVV10": 1.69, "PBEsol": 2.12, "rev-vdW-DF2": 1.92, "HSE06+D3(BJ)": 0.6}}, "agreement_on_the_sign": {"heaped less flat, for the whole cluster (positive if flat is lower)": "the methods disagree", "binding per atom, against lone adatoms": "all 4 methods agree"}, "structures_in_r²SCAN+rVV10": {"surface_cell_ang": [[11.87, 0.0], [0.0, 11.87]], "flat": {"shape": "planar", "raised_atoms": 0, "distances_between_neighbours_ang": [2.27, 2.27, 2.39, 2.39, 3.29, 3.3], "each_atom's_nearest_in_the_slab_ang": ["O 2.00", "O 2.00", "O 2.01", "O 2.00"], "heights_over_the_clean_slab's_highest_atom_but_H_ang": [1.94, 1.94, 1.94, 1.94], "largest_move_of_a_slab_atom_but_H_ang": 0.11, "bader_charge_e": -0.38, "atoms'_Hirshfeld_moments_muB": [1.2, 1.2, -1.2, -1.2], "moment_of_the_cell_muB": 0.0, "highest_filled_and_lowest_empty_level_on_the_mesh_from_the_vacuum_eV": [-4.06, -3.15], "binding_within_the_cluster_lifted_off_and_frozen_eV": 6.94, "binding_of_that_frozen_cluster_to_the_slab_eV": 3.7, "distance_to_its_periodic_image_ang": 9.5, "atoms_from_its_middle_ang": ["Ni 1.13 -1.19 0.00", "Ni -1.14 -1.19 0.00", "Ni -1.13 1.19 0.00", "Ni 1.14 1.19 0.00"], "nearest_slab_atoms_ang": ["O -1.52 -1.52 -1.94", "O 1.52 -1.52 -1.94", "O 1.52 1.52 -1.94", "O -1.52 1.52 -1.94", "Mg 0.00 0.00 -2.03", "Mg 0.00 3.04 -1.90", "Mg 0.00 -3.04 -1.90", "Mg -3.03 0.00 -1.93", "Mg 3.03 0.00 -1.93", "Mg 3.00 3.01 -1.97", "Mg -3.00 -3.00 -1.97", "Mg 3.00 -3.00 -1.97", "Mg -3.00 3.01 -1.97"]}, "heaped": {"shape": "three-dimensional", "raised_atoms": 1, "distances_between_neighbours_ang": [2.24, 2.24, 2.24, 2.25, 2.28, 2.28], "each_atom's_nearest_in_the_slab_ang": ["O 1.89", "O 1.89", "Mg 3.90", "Mg 2.99"], "heights_over_the_clean_slab's_highest_atom_but_H_ang": [1.88, 1.88, 3.75, 3.04], "largest_move_of_a_slab_atom_but_H_ang": 0.16, "bader_charge_e": -0.29, "atoms'_Hirshfeld_moments_muB": [0.8, 0.8, 0.9, 1.4], "moment_of_the_cell_muB": 4.0, "highest_filled_and_lowest_empty_level_on_the_mesh_from_the_vacuum_eV": [-3.76, -2.9], "binding_within_the_cluster_lifted_off_and_frozen_eV": 7.53, "binding_of_that_frozen_cluster_to_the_slab_eV": 3.52, "distance_to_its_periodic_image_ang": 9.6, "atoms_from_its_middle_ang": ["Ni 1.12 0.27 -0.76", "Ni -1.12 0.27 -0.76", "Ni 0.00 0.79 1.11", "Ni 0.00 -1.34 0.40"], "nearest_slab_atoms_ang": ["O 1.57 0.27 -2.60", "O -1.57 0.27 -2.60", "Mg 0.00 -1.36 -2.58", "Mg 0.00 1.86 -2.63", "Mg -3.02 1.78 -2.68", "Mg 3.02 1.78 -2.68", "Mg 3.01 -1.27 -2.67", "Mg -3.01 -1.27 -2.67"]}}, "states_in_HSE06+D3(BJ)": {"flat": {"moment_of_the_cell_muB": 0.0, "highest_filled_and_lowest_empty_level_on_the_mesh_from_the_vacuum_eV": [-3.89, -2.71]}, "heaped": {"moment_of_the_cell_muB": 4.0, "highest_filled_and_lowest_empty_level_on_the_mesh_from_the_vacuum_eV": [-3.59, -2.31]}, "clean slab": {"band_edges_from_the_vacuum_on_a_2x2_mesh_through_Gamma_eV": [-6.11, -1.22]}, "D3's_part_of_heaped_less_flat_which_can_jump_with_coordination_eV": 0.26}, "lone_adatom": {"binding_against_the_free_atom_eV": {"r²SCAN+rVV10": 1.53, "PBEsol": 2.09, "rev-vdW-DF2": 1.8, "HSE06+D3(BJ)": 1.32}, "in_r²SCAN+rVV10": {"each_atom's_nearest_in_the_slab_ang": ["O 1.78"], "heights_over_the_clean_slab's_highest_atom_but_H_ang": [1.8], "largest_move_of_a_slab_atom_but_H_ang": 0.08, "bader_charge_e": -0.19, "atoms'_Hirshfeld_moments_muB": [0.0], "moment_of_the_cell_muB": 0.0, "highest_filled_and_lowest_empty_level_on_the_mesh_from_the_vacuum_eV": [-3.87, -2.31]}}, "free_atom's_unpaired_electrons": {"r²SCAN+rVV10": 2.0, "PBEsol": 2.0, "rev-vdW-DF2": 2.0, "HSE06+D3(BJ)": 2.0}, "bulk_metal_cohesive_energy_eV": {"r²SCAN+rVV10": 4.85, "PBEsol": 5.46, "rev-vdW-DF2": 4.88}, "clean_slab_in_r²SCAN+rVV10": {"band_edges_from_the_vacuum_on_a_2x2_mesh_through_Gamma_eV": [-5.46, -1.36]}, "other_runs": "Those of the lone adatom, the clean slab and the other references are in this pair's record of two atoms, and each smaller cluster's in its own.", "notes_on_the_results": {"doubts": ["The program questioned the state or energy of the lone adatom in HSE06+D3(BJ) (dispersion_reference_change), the heaped cluster in HSE06+D3(BJ) (lost_charge_order) and the free atom in rev-vdW-DF2 (unconfirmed_state)."]}, "run_times": ["relaxations with a learned potential, and not DFT, 5 runs (100 atoms): 1 to 22 s each on one shared H100.", "search for a cluster's structures on the learned potential PET-MAD-S v1.6.0 (100 atoms): 340 s on 8 vCPUs (AMD EPYC).", "search for a cluster's structures on the learned potential PET-OMat-S v1.0.0 (100 atoms): 671 s on 8 vCPUs (AMD EPYC).", "r²SCAN+rVV10 points of a first look at a cluster, in the DFT code, 8 runs (100 atoms): 99 to 677 s each on 8 vCPUs (AMD EPYC, AMD EPYC 9755, Intel Xeon).", "r²SCAN+rVV10 points of a first look at a cluster (first steps chosen on PET-OMat-S v1.0.0, corrected to them), in the DFT code, 8 runs (100 atoms): 196 to 946 s each on 8 vCPUs (AMD EPYC, AMD EPYC 9755, Intel Xeon).", "r²SCAN+rVV10 points of a first look at a cluster (first steps chosen on PET-MAD-S v1.6.0, corrected to them), in the DFT code, 2 runs (100 atoms): 295 to 356 s each on 8 vCPUs (AMD EPYC).", "r²SCAN+rVV10 points that relax a cluster (first steps chosen on PET-OMat-S v1.0.0, corrected to them), in the DFT code, 5 runs (100 atoms): 246 to 790 s each on 8 vCPUs (AMD EPYC 9755, Intel Xeon).", "r²SCAN+rVV10 points that relax a cluster, in the DFT code, 3 runs (100 atoms): 130 to 841 s each on 8 vCPUs (AMD EPYC, AMD EPYC 9755, Intel Xeon).", "r²SCAN+rVV10 points that relax a cluster, with the search for lower states (first steps chosen on PET-OMat-S v1.0.0, corrected to them), in the DFT code, 3 runs (100 atoms): 1,359 to 2,852 s each on 16 vCPUs (AMD EPYC, AMD EPYC 9755).", "r²SCAN+rVV10 points that relax a cluster, with the search for lower states, in the DFT code (100 atoms): 3,244 s on 16 vCPUs (Intel Xeon).", "PBEsol points that relax a cluster, with the search for lower states (first steps chosen on PET-OMat-S v1.0.0, corrected to them), in the DFT code, 2 runs (100 atoms): 681 to 909 s each on 16 vCPUs (AMD EPYC, AMD EPYC 9755).", "rev-vdW-DF2 points that relax a cluster, with the search for lower states (first steps chosen on PET-OMat-S v1.0.0, corrected to them), in the DFT code, 2 runs (100 atoms): 468 to 923 s each on 16 vCPUs (AMD EPYC).", "HSE06+D3(BJ) single point of a cluster on its slab, with the search for lower states, in the DFT code, 2 runs (100 atoms): 5,815 to 6,049 s each on 32 vCPUs (AMD EPYC, Intel Xeon).", "r²SCAN+rVV10 single points of a cluster lifted off its slab, with the search for lower states, in the DFT code, 2 runs (4 atoms): 775 to 805 s each on 8 vCPUs (AMD EPYC 9755)."]}